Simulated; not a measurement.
{"formula": "La3Ni2Ge3", "space_group": "Cmcm", "property": "orbital make-up of the electronic states", "method": {"name": "r²SCAN, with Löwdin's projections of the states", "program": "our DFT code", "known_error": "In our tests on 61 crystals, our DFT code and VASP agreed within 0.05 eV on a centre and 1 point on a share nine times in ten, but another choice of orbitals often changes a share by 10 to 60% of itself, and typically moves a centre by 0.1 eV, or by 0.3 for an early metal's d and 0.7 for a metal's p."}, "notes": ["Our DFT code projects the states on free atoms' orbitals, made orthogonal by Löwdin's method, and our own script averages over energy, so counts and shares are approximate.", "A shell's centre is the mean energy of the middle 80% of its filled states, over all its element's atoms, and its marks are the means around their 10% and 90% points. Its count includes its share of the bonds, so a formally empty shell has one too.", "Energies are from the Fermi level, and states are counted down to −12 eV, or −17 for La 5d, Ge 4s and Ge 4p. A shell may have gaps between its marks, so its centre is a mean and needn't be a level. Weight in a distant band can pull a mark far out, and the centre too.", "Densities of states are of both spins, and are converged to about 5%, except beside narrow peaks and in dips. Those at the Fermi level are averaged over about 0.1 eV, so beside a steep edge they take in its tail.", "The rest of the states lies in shells that aren't named, such as most elements' outer s, or in no orbital, as between the atoms. Most metals' empty p shells aren't projected on, so their neighbours' counts and shares take in part of that weight.", "The d shell of La is wide enough to take in part of the neighbours' states, so its weight in the filled states and at the Fermi level can be too high.", "The f shell of La is empty in the free atom, so its count is mixed in from other states, and its weight in the filled states and at the Fermi level depends much on the projection."], "values": {"filled_shells": {"La 5d": {"electrons_per_atom": 2.1, "centre_eV": -2.22, "lower_mark_eV": -7.0, "upper_mark_eV": -0.4}, "La 4f": {"electrons_per_atom": 0.2, "centre_eV": -1.36, "lower_mark_eV": -4.1, "upper_mark_eV": -0.2}, "Ni 3d": {"electrons_per_atom": 8.9, "centre_eV": -1.67, "lower_mark_eV": -2.6, "upper_mark_eV": -0.8}, "Ge 4s": {"electrons_per_atom": 1.4, "centre_eV": -8.28, "lower_mark_eV": -9.7, "upper_mark_eV": -5.5}, "Ge 4p": {"electrons_per_atom": 3.0, "centre_eV": -2.2, "lower_mark_eV": -4.7, "upper_mark_eV": -0.5}}, "states_at_the_fermi_level_per_eV_per_atom": 0.46, "mean_states_per_eV_per_atom_in_ranges_from_the_fermi_level": {"−1.5 to 0 eV": 1.06, "−0.3 to 0 eV": 0.75, "0 to 0.3 eV": 0.31, "0 to 1.5 eV": 0.57}, "shares_at_the_fermi_level_percent": {"Ge 4p": 33, "La 5d": 28, "Ni 3d": 27, "La 4f": 5, "Ge 4s": 1, "the rest": 6}, "states_at_the_fermi_level_per_eV_per_atom_of_its_element": {"La 5d": 0.34, "La 4f": 0.06, "Ni 3d": 0.5, "Ge 4s": 0.01, "Ge 4p": 0.4}}, "structure": {"cell": {"a": 4.205, "b": 11.079, "c": 15.562}, "sites": [["La", "4c", 0, 0.0752, 0.25], ["La", "8f", 0, 0.358, 0.0936], ["Ni", "8f", 0, 0.3556, 0.6219], ["Ge", "4c", 0, 0.7816, 0.25], ["Ge", "8f", 0, 0.085, 0.054]], "relaxed_in": "r²SCAN", "starting_structure": "a guess, made by putting other elements into another crystal's structure, and relaxing or resizing it with learned potentials"}, "ground_state": {"method": "r²SCAN", "program": "our DFT code", "energy_above_hull_meV_per_atom": 16, "magnetic_order": "none"}, "notes_on_the_results": {"notes": ["Within 1.5 eV of the Fermi level the density of states, per eV and atom and averaged over about 0.1 eV, is highest (2.33) at the lower end of that range. Within 1.5 eV of the Fermi level it is lowest (0.29) at +0.15 eV."]}, "run_times": {"this_property": ["Our DFT code, r²SCAN single point with density of states (16 atoms, 243 k-points, 1,445-point k-mesh for the density of states): 2.3 min on 16 vCPUs (Intel Xeon)."]}}